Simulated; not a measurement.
{"subject": "Diffusion of O as an interstitial along the coincidence interface of Si-terminated NiSi2(111) with Si-terminated 3C-SiC(111)", "series": ["Interstitials diffusing along the coincidence interface of Si-terminated NiSi2(111) with Si-terminated 3C-SiC(111), in which the moving element changes", "Diffusion of O as an interstitial along interfaces of NiSi2 (fluorite), in which the liner or cap changes"], "method": "Plane-wave PAW r²SCAN, at a cutoff of 540 eV, with no spin–orbit coupling, zero-point energy, tunnelling or entropy. The periodic cell has 212 sites and one defect, 11.4 Å from its images. Its size is fixed, as are the atoms at its second interface, 12.8 Å away through the NiSi2 and 10.1 Å on the other side. The perfect crystal's cell has 96 sites, and meshes that are about as dense. A learned potential proposed the defect's forms and the hops between them, some of several atoms at once, from 4.5 Å into the NiSi2, where heights are negative, to 1.0 Å beyond the interface. The guest wasn't tried on the sites of the SiC or inside that, where it may lie lower. An optimiser of ours then relaxed on r²SCAN's forces the forms that might be lowest, and the forms and saddles of the lowest routes, aiming at 0.03 eV/Å, on 4 k-points and with a Gaussian smearing of 0.25 eV. Those runs had no spin. Hops in which atoms pass from site to site in a ring round the cell, or that take an antisite about half its width from the rest of the defect, were left out. Each relaxed hop was traced from end to end, in steps that move no atom by more than about 1 Å, so a short one may have no points but its ends and its top. No frequencies were calculated. Each energy is a single point on 24 k-points, with a search for lower electronic states, extrapolated from a smearing of 0.15 eV. There the program solves a few k-points and interpolates to the rest, and the search's trials take a coarser mesh. The other methods are such single points on r²SCAN's deciding structures, on 24 k-points, scaled to their own volume of NiSi2: PBEsol (510 eV, lengths × 1.0007) and RPBE (510 eV, lengths × 1.0174). Lengths, charges and moments are r²SCAN's. A route is a chain of hops that carries O on without end, at least partly along the named direction, and its migration barrier is its highest point over that defect's lowest form. Each migration barrier counts from the lowest state in its own cell, so where the interface binds the mover it can have a higher one than the crystal and still carry more.", "known_errors": "In random cases without a gap, a second search, twice as hard and on another potential, changed the easiest direction's value by 0.03 eV on average (2% of the mean value), and by over 0.1 eV in 4 of 32, and the other direction's by 0.02 eV on average (1% of the mean value), and by over 0.1 eV in 3 of 32. In tests, mostly of metals' grain boundaries, a new search in a cell of about twice the area changed the easiest direction's value by 0.15 eV on average (8% of the mean value), and by over 0.1 eV in 7 of 12, and the other direction's by 0.13 eV on average (6% of the mean value), and by over 0.1 eV in 3 of 11. One ordered boundary or interface at 0 K isn't a real one, which is more disordered and has many routes. ", "lab_check": "This sort missed its lab check, of activation energies along wires' interfaces. Differences between liners or caps were off by 0.39 eV, or 128% of their measured size. Real liners and caps are often amorphous, and ours are crystals.", "clean_interface": {"method": "r²SCAN", "surface_cells_of_wire_and_partner": [9, 13], "angle_between_their_shortest_lattice_vectors_deg": 13.9, "wire_strain_percent": 0, "partner_principal_strains_percent": [2.9, 2.9], "wire_thickness_A": 12.8, "partner_thickness_A": 10.1, "wire_atoms_in_a_full_layer": 27, "wire_atoms_added_at_the_interface": 0, "wires_outer_layers": [{"atoms": 27, "spacing_from_the_partners_first_layer_A": 2.88}], "pairs_across_the_interface": {"Ni-C": {"shortest_A": 3.58}, "Ni-Si": {"shortest_A": 2.62, "within_2.82_A": {"pairs_per_nm2": 2.7, "mean_A": 2.62}}, "Si-C": {"shortest_A": 3.05}, "Si-Si": {"shortest_A": 2.33, "within_2.66_A": {"pairs_per_nm2": 8.8, "mean_A": 2.41}}}, "a_layer_of_the_wire": "It has 3 planes, over which its values are means. The outermost plane is 2.20 Å from the partner's first layer.", "work_of_separation_J_m2": 2.63, "work_of_adhesion_against_a_perfect_face_J_m2": 2.63, "work_of_parting_one_layer_within_the_wire_J_m2": 2.3, "found_by": "learned potentials' searches over translations and the number of the wire's formula units, with the lowest forms relaxed in r²SCAN. The orientation and termination were chosen, and the interface was kept sharp."}, "in_the_perfect_crystal": [{"defect": "O as an interstitial", "searched": {"PET-MAD": {"starts": 23, "forms": 2, "paths": 24}, "r²SCAN": {"forms": 1, "paths": 3}}, "forms": [{"form": "A", "O": {"neighbours_A": {"Si": [1.67, 1.67], "Ni": [1.9]}, "next_atom_beyond_those_A": 2.6, "Voronoi_volume_A3": 11.4, "Bader_charge_e": -1.66}, "over_the_lowest_form_eV": {"r²SCAN": 0.0}}], "main_hops": [{"hop": 1, "between_forms": ["A", "A"], "atoms_that_move_A": [["Si", 0.81], ["Si", 0.81]], "Si_at_the_top": {"neighbours_A": {"O": [1.63]}, "next_atom_beyond_those_A": 2.22, "Voronoi_volume_A3": 11.8, "Bader_charge_e": 1.18}, "top_over_its_two_ends_eV": {"r²SCAN": [0.53, 0.53]}, "top_over_the_lowest_form_eV": {"r²SCAN": 0.53}}, {"hop": 2, "between_forms": ["A", "A"], "atoms_that_move_A": [["O", 1.56]], "O_at_the_top": {"neighbours_A": {"Si": [1.69, 1.96, 1.97], "Ni": [1.99]}, "next_atom_beyond_those_A": 2.67, "Voronoi_volume_A3": 10.3, "Bader_charge_e": -1.67}, "top_over_its_two_ends_eV": {"r²SCAN": [0.96, 0.96]}, "top_over_the_lowest_form_eV": {"r²SCAN": 0.96}}], "lowest_route_in_any_direction": {"hops_in_a_repeat": 5, "repeat_A": 3.8, "highest_hop": 2, "migration_barrier_eV": {"r²SCAN": 0.96, "PBEsol": 0.74, "RPBE": 0.84}}}], "at_the_interface": [{"defect": "O as an interstitial", "searched": {"PET-MAD": {"starts": 145, "forms": 42, "paths": 249}, "r²SCAN": {"forms": 6, "paths": 6, "further_tops_looked_at": 8}}, "forms": [{"form": "A", "O": {"height_A": -0.36, "neighbours_A": {"Si": [1.67, 1.72], "Ni": [1.98]}, "next_atom_beyond_those_A": 2.61, "Voronoi_volume_A3": 12.0}, "over_the_lowest_form_eV": {"r²SCAN": 0.0}}, {"form": "B", "O": {"height_A": -0.26, "neighbours_A": {"Si": [1.63, 1.66], "Ni": [2.09]}, "next_atom_beyond_those_A": 2.62, "Voronoi_volume_A3": 12.1}, "over_the_lowest_form_eV": {"r²SCAN": 0.42}}, {"form": "C", "O": {"height_A": -0.37, "neighbours_A": {"Si": [1.68, 1.72], "Ni": [2.04]}, "next_atom_beyond_those_A": 2.56, "Voronoi_volume_A3": 12.2, "Bader_charge_e": -1.65}, "atoms_between_sites": ["Ni", "Ni", "O", "Si", "Si", "Si"], "host_atoms_well_off_their_sites": 5, "over_the_lowest_form_eV": {"r²SCAN": 0.62}}, {"form": "D", "O": {"height_A": -0.32, "neighbours_A": {"Si": [1.67, 1.72]}, "next_atom_beyond_those_A": 2.42, "Voronoi_volume_A3": 11.8, "Bader_charge_e": -1.69}, "atoms_between_sites": ["O", "Si"], "host_atoms_well_off_their_sites": 1, "over_the_lowest_form_eV": {"r²SCAN": 1.34}}], "main_hops": [{"hop": 1, "between_forms": ["A", "B"], "atoms_that_move_A": [["O", 2.48]], "O_at_the_top": {"height_A": 0.06, "neighbours_A": {"Si": [1.65, 1.85, 1.92]}, "next_atom_beyond_those_A": 2.35, "Voronoi_volume_A3": 11.8}, "top_over_its_two_ends_eV": {"r²SCAN": [1.68, 1.25]}, "top_over_the_lowest_form_eV": {"r²SCAN": 1.68}}, {"hop": 2, "between_forms": ["D", "D"], "atoms_that_move_A": [["O", 1.26]], "O_at_the_top": {"height_A": -0.23, "neighbours_A": {"Si": [1.64, 1.98, 2.02]}, "next_atom_beyond_those_A": 2.57, "Voronoi_volume_A3": 11.5, "Bader_charge_e": -1.67}, "top_over_its_two_ends_eV": {"r²SCAN": [0.4, 0.4]}, "top_over_the_lowest_form_eV": {"r²SCAN": 1.75}}, {"hop": 3, "between_forms": ["A", "B"], "atoms_that_move_A": [["O", 3.56]], "O_at_the_top": {"height_A": -0.11, "neighbours_A": {"Si": [1.65, 1.79]}, "next_atom_beyond_those_A": 2.18, "Voronoi_volume_A3": 10.6}, "top_over_its_two_ends_eV": {"r²SCAN": [1.95, 1.53]}, "top_over_the_lowest_form_eV": {"r²SCAN": 1.95}}, {"hop": 4, "between_forms": ["C", "D"], "atoms_that_move_A": [["O", 1.83], ["Si", 0.94], ["Ni", 0.9], ["Si", 0.86]], "O_at_the_top": {"height_A": -0.29, "neighbours_A": {"Si": [1.76, 2.07, 2.12], "Ni": [2.06], "C": [2.38]}, "next_atom_beyond_those_A": 2.84, "Voronoi_volume_A3": 11.1, "Bader_charge_e": -1.57}, "top_over_its_two_ends_eV": {"r²SCAN": [1.36, 0.64]}, "top_over_the_lowest_form_eV": {"r²SCAN": 1.98}}], "lowest_route_along_[-101]": {"hops_in_a_repeat": 9, "repeat_A": {"[-101]": 11.42, "[1-21]": 0.0}, "highest_hop": 4, "migration_barrier_eV": {"r²SCAN": 1.98, "PBEsol": 1.68, "RPBE": 1.82}}, "lowest_route_along_[1-21]": {"hops_in_a_repeat": 9, "repeat_A": {"[-101]": 5.71, "[1-21]": 9.89}, "highest_hop": 4, "migration_barrier_eV": {"r²SCAN": 1.98, "PBEsol": 1.68, "RPBE": 1.82}}}], "result": {"in the perfect crystal": {"migration_barrier_eV": {"r²SCAN": 0.96, "PBEsol": 0.74, "RPBE": 0.84}}, "along [-101]": {"migration_barrier_eV": {"r²SCAN": 1.98, "PBEsol": 1.68, "RPBE": 1.82}}, "along [1-21]": {"migration_barrier_eV": {"r²SCAN": 1.98, "PBEsol": 1.68, "RPBE": 1.82}}, "segregation_energy_eV_negative_if_bound": {"r²SCAN": -2.3, "PBEsol": -2.03, "RPBE": -2.08}, "easiest_top_over_the_lowest_state_in_the_perfect_crystal_eV": {"r²SCAN": -0.31, "PBEsol": -0.35, "RPBE": -0.26}, "easiest_direction_less_the_perfect_crystal_eV": {"r²SCAN": 1.02, "PBEsol": 0.93, "RPBE": 0.98}, "agreement": "The methods agree on the sign. In r²SCAN, PBEsol and RPBE the migration barrier is higher along the interface. They span 0.09 eV, or 9% of the largest.", "with_the_segregation_energy_counted": {"about": "That difference plus the segregation energy is the change in the activation energy of the flux that this defect carries, while it's dilute and in equilibrium with the perfect crystal. A strongly bound one soon fills its sites, and then gains less. Another defect may carry more.", "easiest_direction_less_the_perfect_crystal_eV": {"r²SCAN": -1.28, "PBEsol": -1.1, "RPBE": -1.1}, "agreement": "The methods agree on the sign. In r²SCAN, PBEsol and RPBE that flux has a lower activation energy along the interface. They span 0.18 eV, or 14% of the largest."}, "log10_rates": {"about": "The common logarithm of (kT/h) exp(−E/kT), per second, with that migration barrier as E. The prefactor is assumed, and entropies and correlation are left out, so it may be off by a few powers of ten. It's for a defect that is already there.", "at_100_C": {"easiest direction": {"r²SCAN": -13.9, "PBEsol": -9.8, "RPBE": -11.7, "spread": 4.1}, "perfect crystal": {"r²SCAN": -0.1, "PBEsol": 2.9, "RPBE": 1.5, "spread": 3.0}}, "at_400_C": {"easiest direction": {"r²SCAN": -1.7, "PBEsol": 0.6, "RPBE": -0.5, "spread": 2.3}, "perfect crystal": {"r²SCAN": 6.0, "PBEsol": 7.6, "RPBE": 6.9, "spread": 1.6}}}}, "structures": {"of": "O as an interstitial, at the interface, relaxed in r²SCAN", "cell_A": [[11.424, 0.0, 0.0], [-5.712, 9.8935, 0.0], [0.0, 0.0, 22.908]], "interface_at_z_A": 11.45, "symbols": "Si Si Si Si Si Si Si Si Si Ni Ni Ni Ni Ni Ni Ni Ni Ni Si Si Si Si Si Si Si Si Si Si Si Si Si Si Si Si Si Si Si Si Si Si C C C C C C C C C C C C C Si Si Si Si Si Si Si Si Si Ni Ni Ni Ni Ni Ni Ni Ni Ni Si Si Si Si Si Si Si Si Si Si Si Si Si Si Si Si Si Si Ni Ni Ni Ni Ni Ni Ni Ni Ni Si Si Si Si Si Si Si Si Si Si Si Si Si Si Si Si Si Si Ni Ni Ni Ni Ni Ni Ni Ni Ni Si Si Si Si Si Si Si Si Si Si Si Si Si Si Si Si Si Si Si Si Si Si C C C C C C C C C C C C C Si Si Si Si Si Si Si Si Si Si Si Si Si C C C C C C C C C C C C C Si Si Si Si Si Si Si Si Si Si Si Si Si C C C C C C C C C C C C C O", "lowest_form_A": [[-5.71, 9.89, 22.24], [-1.51, 3.4, 22.5], [-3.6, 6.38, 22.5], [-2.0, 9.5, 22.5], [1.99, 3.57, 22.5], [0.0, 6.59, 22.61], [1.63, 9.82, 22.5], [5.72, 3.29, 22.28], [3.52, 6.87, 22.5], [3.66, 8.98, 0.47], [7.67, 2.33, 0.01], [5.58, 5.47, 0.01], [-3.89, 8.56, 0.47], [0.25, 2.24, 0.47], [-1.8, 5.4, 0.63], [-0.13, 8.75, 0.63], [3.9, 2.08, 0.01], [1.94, 5.62, 0.63], [9.62, 1.26, 0.92], [7.59, 4.41, 0.99], [5.52, 7.69, 0.92], [2.0, 0.93, 0.92], [0.13, 4.41, 1.19], [-1.94, 7.57, 1.19], [5.74, 1.11, 0.99], [3.81, 4.36, 0.99], [1.83, 7.79, 1.19], [9.19, 2.22, 20.1], [-5.71, 9.89, 19.83], [0.78, 2.96, 20.07], [-3.53, 7.74, 20.07], [3.04, 0.82, 20.1], [3.93, 3.79, 20.1], [-1.38, 5.36, 20.13], [-0.37, 8.4, 20.13], [6.18, 1.5, 20.1], [7.04, 4.59, 20.1], [1.76, 6.01, 20.13], [2.77, 9.08, 20.07], [4.91, 6.85, 20.1], [-1.0, 3.55, 20.67], [1.23, 1.18, 20.57], [2.13, 4.17, 20.68], [-2.13, 8.99, 20.67], [4.43, 2.07, 20.75], [5.3, 5.02, 20.75], [0.0, 6.59, 20.71], [1.03, 9.65, 20.68], [7.42, 2.79, 20.75], [-3.16, 5.96, 20.68], [3.14, 7.24, 20.67], [9.78, 0.46, 20.57], [6.13, 8.23, 20.57], [-3.88, 8.74, 2.68], [-0.0, 2.19, 2.69], [-1.92, 5.46, 2.81], [-0.08, 8.76, 2.82], [3.79, 2.16, 2.43], [1.87, 5.53, 2.82], [3.73, 8.81, 2.68], [7.59, 2.21, 2.42], [5.65, 5.48, 2.42], [5.6, 7.6, 3.34], [9.42, 1.14, 3.35], [7.51, 4.38, 3.32], [-1.99, 7.66, 3.54], [1.94, 1.07, 3.37], [-0.01, 4.37, 3.54], [1.86, 7.72, 3.56], [5.69, 1.13, 3.34], [3.8, 4.35, 3.34], [-5.78, 9.86, 4.05], [-1.97, 3.3, 4.13], [7.51, 6.56, 4.16], [-1.93, 9.87, 4.2], [1.9, 3.26, 4.17], [-0.05, 6.58, 4.28], [7.55, 0.02, 4.22], [5.66, 3.28, 4.11], [3.73, 6.57, 4.22], [-2.0, 7.66, 5.83], [1.84, 1.06, 5.72], [-0.05, 4.36, 5.82], [1.83, 7.72, 5.85], [5.62, 1.08, 5.69], [3.74, 4.39, 5.69], [5.6, 7.65, 5.7], [9.4, 1.06, 5.71], [7.53, 4.36, 5.65], [7.53, 6.53, 6.46], [-5.84, 9.85, 6.31], [-1.98, 3.28, 6.41], [-0.06, 6.58, 6.58], [-1.97, 9.82, 6.53], [1.87, 3.29, 6.48], [3.68, 6.6, 6.56], [7.45, -0.02, 6.59], [5.64, 3.28, 6.41], [-4.0, 8.78, 7.26], [-0.06, 2.1, 7.24], [-1.99, 5.46, 7.26], [-0.11, 8.73, 7.46], [3.76, 2.15, 7.16], [1.81, 5.46, 7.37], [3.74, 8.86, 7.43], [7.55, 2.21, 7.17], [5.6, 5.46, 7.14], [-0.12, 6.55, 8.91], [-2.08, 9.75, 8.87], [1.9, 3.24, 8.81], [3.59, 6.68, 8.91], [7.39, 0.01, 8.95], [5.61, 3.28, 8.76], [7.41, 6.54, 8.8], [-5.85, 9.9, 10.33], [-1.93, 3.27, 8.73], [-2.11, 5.48, 9.47], [-4.08, 8.71, 9.53], [0.0, 2.16, 9.5], [1.8, 5.47, 9.72], [-0.27, 8.69, 9.9], [3.8, 2.1, 9.37], [5.47, 5.46, 9.34], [3.5, 8.91, 9.85], [7.52, 2.27, 9.38], [-2.29, 7.61, 10.36], [2.06, 1.02, 10.29], [0.29, 4.06, 10.59], [1.7, 7.67, 10.48], [5.67, 1.16, 10.28], [3.75, 4.25, 10.26], [5.41, 7.49, 10.31], [9.35, 1.42, 10.35], [7.34, 4.42, 10.22], [-3.36, 7.63, 12.56], [-1.29, 5.27, 12.71], [-0.39, 8.4, 12.41], [0.87, 3.13, 12.68], [1.79, 6.13, 12.51], [2.7, 9.05, 12.52], [3.0, 0.83, 12.57], [3.96, 3.87, 12.59], [4.96, 6.9, 12.59], [-5.69, 9.91, 12.66], [6.13, 1.5, 12.58], [7.1, 4.54, 12.57], [9.25, 2.19, 12.63], [-2.13, 8.96, 13.15], [0.01, 6.6, 13.14], [0.93, 9.62, 13.14], [2.22, 4.37, 13.23], [3.17, 7.32, 13.18], [9.68, 0.44, 13.25], [4.37, 2.07, 13.16], [5.34, 5.09, 13.17], [6.28, 8.14, 13.2], [1.29, 1.34, 13.24], [7.48, 2.75, 13.17], [-3.02, 5.82, 13.2], [-0.9, 3.52, 13.3], [-3.04, 5.84, 15.1], [-0.88, 3.53, 15.15], [0.03, 6.61, 15.06], [1.32, 1.3, 15.11], [2.22, 4.34, 15.11], [3.13, 7.33, 15.07], [-2.15, 8.91, 15.05], [4.4, 2.05, 15.07], [5.32, 5.08, 15.08], [6.23, 8.12, 15.08], [0.91, 9.62, 15.05], [7.48, 2.77, 15.09], [9.68, 0.47, 15.11], [-1.72, 7.13, 15.68], [0.44, 4.83, 15.7], [1.36, 7.85, 15.68], [2.64, 2.56, 15.7], [3.55, 5.58, 15.71], [4.44, 8.59, 15.66], [4.87, 0.27, 15.68], [5.73, 3.3, 15.69], [6.64, 6.35, 15.7], [-3.9, 9.42, 15.66], [7.92, 0.99, 15.7], [8.79, 4.06, 15.72], [-0.45, 1.77, 15.7], [8.79, 4.05, 17.61], [-0.46, 1.77, 17.56], [0.43, 4.83, 17.6], [-3.91, 9.41, 17.53], [2.63, 2.55, 17.59], [3.54, 5.58, 17.6], [-1.73, 7.13, 17.59], [4.86, 0.26, 17.58], [5.72, 3.3, 17.59], [6.63, 6.35, 17.59], [1.35, 7.84, 17.59], [7.92, 0.98, 17.59], [4.43, 8.59, 17.54], [-1.33, 5.35, 18.22], [0.84, 3.04, 18.18], [1.77, 6.06, 18.22], [3.1, 0.8, 18.19], [3.97, 3.81, 18.21], [4.88, 6.82, 18.2], [-0.4, 8.38, 18.21], [6.16, 1.52, 18.2], [7.04, 4.57, 18.21], [-3.48, 7.66, 18.17], [2.69, 9.09, 18.17], [9.2, 2.26, 18.2], [-5.69, 9.88, 18.02], [-1.13, 4.89, 11.09]], "top_of_the_easiest_route_A": [[-5.71, 9.89, 22.24], [-1.51, 3.4, 22.5], [-3.6, 6.38, 22.5], [-2.0, 9.5, 22.5], [1.99, 3.57, 22.5], [0.0, 6.59, 22.61], [1.63, 9.82, 22.5], [5.72, 3.29, 22.28], [3.52, 6.87, 22.5], [3.66, 8.98, 0.47], [7.67, 2.33, 0.01], [5.58, 5.47, 0.01], [-3.89, 8.56, 0.47], [0.25, 2.24, 0.47], [-1.8, 5.4, 0.63], [-0.13, 8.75, 0.63], [3.9, 2.08, 0.01], [1.94, 5.62, 0.63], [9.62, 1.26, 0.92], [7.59, 4.41, 0.99], [5.52, 7.69, 0.92], [2.0, 0.93, 0.92], [0.13, 4.41, 1.19], [-1.94, 7.57, 1.19], [5.74, 1.11, 0.99], [3.81, 4.36, 0.99], [1.83, 7.79, 1.19], [9.19, 2.22, 20.1], [-5.71, 9.89, 19.83], [0.78, 2.96, 20.07], [-3.53, 7.74, 20.07], [3.04, 0.82, 20.1], [3.93, 3.79, 20.1], [-1.38, 5.36, 20.13], [-0.37, 8.4, 20.13], [6.18, 1.5, 20.1], [7.04, 4.59, 20.1], [1.76, 6.01, 20.13], [2.77, 9.08, 20.07], [4.91, 6.85, 20.1], [-1.0, 3.55, 20.67], [1.23, 1.18, 20.57], [2.13, 4.17, 20.68], [-2.13, 8.99, 20.67], [4.43, 2.07, 20.75], [5.3, 5.02, 20.75], [0.0, 6.59, 20.71], [1.03, 9.65, 20.68], [7.42, 2.79, 20.75], [-3.16, 5.96, 20.68], [3.14, 7.24, 20.67], [9.78, 0.46, 20.57], [6.13, 8.23, 20.57], [-3.86, 8.78, 2.69], [0.0, 2.23, 2.69], [-1.93, 5.49, 2.82], [-0.08, 8.8, 2.82], [3.8, 2.2, 2.42], [1.86, 5.56, 2.82], [3.73, 8.86, 2.69], [7.59, 2.24, 2.42], [5.65, 5.51, 2.42], [5.62, 7.64, 3.37], [9.42, 1.2, 3.37], [7.5, 4.41, 3.34], [-1.98, 7.69, 3.57], [1.96, 1.13, 3.38], [-0.02, 4.41, 3.56], [1.85, 7.75, 3.56], [5.69, 1.17, 3.34], [3.79, 4.38, 3.33], [-5.76, 9.92, 4.02], [-1.98, 3.36, 4.18], [7.52, 6.59, 4.19], [-1.92, 9.91, 4.19], [1.9, 3.32, 4.2], [-0.05, 6.62, 4.32], [7.55, 0.06, 4.2], [5.64, 3.32, 4.14], [3.74, 6.6, 4.19], [-1.98, 7.71, 5.85], [1.87, 1.17, 5.72], [-0.07, 4.45, 5.85], [1.8, 7.75, 5.85], [5.61, 1.16, 5.68], [3.74, 4.46, 5.68], [5.63, 7.71, 5.7], [9.39, 1.17, 5.71], [7.5, 4.42, 5.68], [7.54, 6.58, 6.54], [-5.79, 9.95, 6.29], [-2.0, 3.38, 6.49], [-0.07, 6.63, 6.67], [-1.96, 9.91, 6.52], [1.86, 3.41, 6.54], [3.71, 6.65, 6.53], [7.46, 0.04, 6.55], [5.59, 3.34, 6.45], [-3.95, 8.83, 7.21], [-0.07, 2.24, 7.2], [-1.99, 5.54, 7.41], [-0.12, 8.81, 7.48], [3.72, 2.22, 7.25], [1.84, 5.58, 7.48], [3.74, 8.9, 7.22], [7.5, 2.27, 7.17], [5.6, 5.52, 7.22], [-0.1, 6.64, 9.04], [-2.05, 9.88, 8.86], [1.82, 3.42, 8.91], [3.68, 6.78, 8.88], [7.37, 0.1, 8.91], [5.49, 3.36, 8.81], [7.47, 6.59, 8.9], [-5.84, 10.01, 8.68], [-2.09, 3.39, 8.84], [-1.97, 5.5, 9.76], [-4.06, 8.83, 9.47], [-0.17, 2.33, 9.41], [1.88, 5.74, 9.9], [-0.27, 8.78, 9.91], [3.62, 2.18, 9.5], [5.52, 5.55, 9.44], [3.68, 9.05, 9.47], [7.38, 2.32, 9.36], [-2.29, 7.69, 10.43], [2.07, 0.89, 10.56], [0.04, 4.41, 10.43], [1.86, 8.02, 10.45], [5.59, 1.23, 10.32], [3.74, 4.37, 10.32], [5.44, 7.72, 10.3], [9.26, 1.39, 10.24], [7.39, 4.44, 10.26], [-3.34, 7.62, 12.6], [-1.3, 5.26, 12.46], [-0.39, 8.4, 12.45], [0.82, 2.99, 12.56], [1.81, 6.02, 12.41], [2.62, 9.0, 12.56], [3.06, 0.77, 12.69], [3.97, 3.83, 12.6], [4.96, 6.89, 12.54], [-5.61, 9.99, 12.69], [6.12, 1.48, 12.61], [7.09, 4.54, 12.59], [9.21, 2.16, 12.54], [-2.1, 8.91, 13.24], [0.03, 6.57, 13.04], [0.91, 9.62, 13.19], [2.18, 4.27, 13.16], [3.15, 7.26, 13.15], [9.7, 0.41, 13.15], [4.39, 2.05, 13.22], [5.34, 5.09, 13.16], [6.29, 8.16, 13.15], [1.36, 1.3, 13.38], [7.48, 2.73, 13.16], [-3.02, 5.81, 13.18], [-0.93, 3.47, 13.16], [-3.02, 5.82, 15.08], [-0.89, 3.52, 15.05], [0.03, 6.57, 15.0], [1.35, 1.28, 15.19], [2.2, 4.29, 15.07], [3.12, 7.3, 15.04], [-2.13, 8.88, 15.1], [4.41, 2.04, 15.11], [5.32, 5.07, 15.07], [6.23, 8.12, 15.07], [0.9, 9.61, 15.08], [7.49, 2.76, 15.08], [9.69, 0.45, 15.07], [-1.71, 7.09, 15.68], [0.43, 4.8, 15.65], [1.35, 7.82, 15.65], [2.66, 2.55, 15.74], [3.54, 5.55, 15.68], [4.44, 8.57, 15.63], [4.88, 0.26, 15.71], [5.74, 3.29, 15.7], [6.64, 6.34, 15.68], [-3.88, 9.38, 15.7], [7.94, 0.98, 15.68], [8.8, 4.04, 15.69], [-0.45, 1.76, 15.67], [8.8, 4.04, 17.59], [-0.47, 1.77, 17.54], [0.42, 4.81, 17.57], [-3.91, 9.39, 17.55], [2.64, 2.55, 17.61], [3.54, 5.56, 17.58], [-1.72, 7.11, 17.59], [4.86, 0.26, 17.6], [5.73, 3.29, 17.6], [6.63, 6.35, 17.58], [1.35, 7.82, 17.57], [7.93, 0.98, 17.58], [4.43, 8.58, 17.52], [-1.33, 5.33, 18.21], [0.84, 3.03, 18.17], [1.77, 6.05, 18.2], [3.1, 0.79, 18.2], [3.97, 3.81, 18.21], [4.88, 6.82, 18.18], [-0.39, 8.37, 18.21], [6.17, 1.51, 18.2], [7.05, 4.56, 18.2], [-3.47, 7.64, 18.18], [2.69, 9.08, 18.16], [9.2, 2.26, 18.19], [-5.7, 9.88, 18.01], [0.53, 1.49, 11.16]]}, "run_times": ["search for forms and paths on the learned potential PET-MAD (213 atoms): 4,180 s on 16 vCPUs (Intel Xeon).", "r²SCAN relaxations of forms, paths and saddles in the DFT code, 10 runs (213 atoms): 18 to 78 s each on one H100.", "force constants on the learned potential PET-MAD, from which DFT's optimiser starts, 10 runs (213 atoms): 63 to 148 s each on 8 vCPUs (AMD EPYC, Intel Xeon).", "r²SCAN relaxations of forms, paths and saddles in the DFT code, 7 runs (97 to 213 atoms): 67 to 957 s each on 8 vCPUs (AMD EPYC, AMD EPYC 9755, Intel Xeon).", "search for forms and paths on the learned potential PET-MAD, 10 runs (97 to 213 atoms): 2 to 2,516 s each on 8 vCPUs (AMD EPYC, Intel Xeon).", "r²SCAN single point, with a search for lower electronic states, in the DFT code, 9 runs (212 to 213 atoms): 38 to 43 s each on one H100.", "PBEsol stresses of the perfect crystal, for its lattice, in the DFT code (3 atoms): 6 s on 16 vCPUs (AMD EPYC).", "PBEsol single point, with a search for lower electronic states, in the DFT code, 4 runs (212 to 213 atoms): 25 to 28 s each on one H100.", "RPBE stresses of the perfect crystal, for its lattice, in the DFT code (3 atoms): 6 s on 16 vCPUs (AMD EPYC).", "RPBE single point, with a search for lower electronic states, in the DFT code, 4 runs (212 to 213 atoms): 25 to 47 s each on one H100.", "r²SCAN single point, with a search for lower electronic states, in the DFT code, 4 runs (96 to 97 atoms): 395 to 1,298 s each on 8 vCPUs (AMD EPYC, Intel Xeon).", "PBEsol single point, with a search for lower electronic states, in the DFT code, 3 runs (96 to 97 atoms): 288 to 506 s each on 8 vCPUs (AMD EPYC, Intel Xeon).", "RPBE single point, with a search for lower electronic states, in the DFT code, 3 runs (96 to 97 atoms): 302 to 872 s each on 8 vCPUs (AMD EPYC, AMD EPYC 9755, Intel Xeon)."]}